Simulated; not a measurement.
{"series": "Adsorption of SiH4 on hydroxylated (0001) faces of semiconductors, beyond DFT", "what_changes": "the compound", "about": "These values are gathered from the members' own records, and the series may have further members that aren't given here. A pair of members is compared in the methods that have both. The methods disagree on it if two put it in opposite orders, each by more than any stated margin, and it's otherwise too close to tell if one is within that margin. Signs are counted likewise. A percentage is null where the mean size is within the margin. Agreement between methods doesn't show that they're right.", "quantities": [{"quantity": "adsorption energy, in eV", "methods_and_checks": ["Plane-wave PAW DFT, with one adsorbate in a periodic slab's cell. A learned potential proposed the poses, r²SCAN+rVV10 relaxed the best, and the other functionals took its lowest structure, which they relaxed again on metals and left as it was elsewhere, so another form may be lower in them. Each value is for the lowest structure found in which the adsorbate stays whole, counted from the clean slab and the free adsorbate, and is negative for binding. A member that reacted in every start, or in effect in its lowest structure, is missing. Reactions weren't searched for and no barrier was calculated, so a member with no remark on a lower product may be only metastable too. Members can also differ in their cell, as each one's coverage shows, and unlike surfaces in their slab's thickness and in how fully they're ended. The methods beyond DFT are single points on r²SCAN+rVV10's structures. The RPA takes the whole slab and PBEsol's orbitals, and rSE adds renormalised single excitations. A CCSD(T)-corrected value is RPA+rSE's on the slab, or failing that r²SCAN+rVV10's, plus CCSD(T)'s difference from it on a capped cluster."], "members": [{"member": "4H-SiC(0001), with one OH on each top Si atom", "note": "1.0 per nm²; no bond to the surface; in r²SCAN+rVV10 its class is unchecked against measurements; in CCSD(T) its class is unchecked against measurements", "CCSD(T)-corrected": -0.18, "RPA+rSE": -0.18, "RPA": -0.13, "r²SCAN+rVV10": -0.2, "rev-vdW-DF2": -0.18, "RPBE-D3": -0.2, "HSE06-D3": -0.24, "ωB97M-V": -0.23}, {"member": "GaN(0001), with OH on three in four of the top Ga atoms and H₂O on the rest", "note": "1.0 per nm²; no bond to the surface; counted from a metastable form of the clean slab; the search also met a lower product of a reaction, at -0.76 eV in r²SCAN+rVV10; in r²SCAN+rVV10 its class is unchecked against measurements; in RPA+rSE its class is unchecked against measurements", "RPA+rSE": -0.19, "RPA": -0.14, "r²SCAN+rVV10": -0.21, "rev-vdW-DF2": -0.18, "RPBE-D3": -0.19, "HSE06-D3": -0.24, "ωB97M-V": -0.23}, {"member": "hydroxylated wurtzite ZnO(0001), with 5.6 bridging OH per nm²", "note": "0.9 per nm²; Si bonded to the surface's O at 1.69 Å, with 3 Zn–O bonds of the slab opened; the search also met a lower product of a reaction, at -1.35 eV in r²SCAN+rVV10; in r²SCAN+rVV10 its class is unchecked against measurements; in RPA+rSE its class is unchecked against measurements", "RPA+rSE": -0.54, "RPA": -0.36, "r²SCAN+rVV10": -0.86, "rev-vdW-DF2": -0.65, "RPBE-D3": -0.76, "HSE06-D3": -0.94, "ωB97M-V": -0.63}], "agreement": {"margin": 0.05, "all methods": {"on_each_member's_sign": {"agree": 3, "disagree": 0}, "on_each_pair's_order": {"agree": 2, "disagree": 0, "too_close_to_tell": 1}}, "RPA against RPA+rSE": {"on_each_member's_sign": {"agree": 3, "disagree": 0}, "on_each_pair's_order": {"agree": 2, "disagree": 0, "too_close_to_tell": 1}, "mean_difference": 0.0933, "mean_absolute_difference_as_percent_of_the_mean_size": 30.8, "mean_absolute_difference_in_changes_between_members_as_percent_of_their_mean_size": 36.1}, "r²SCAN+rVV10 against RPA+rSE": {"on_each_member's_sign": {"agree": 3, "disagree": 0}, "on_each_pair's_order": {"agree": 2, "disagree": 0, "too_close_to_tell": 1}, "mean_difference": -0.12, "mean_absolute_difference_as_percent_of_the_mean_size": 39.6, "mean_absolute_difference_in_changes_between_members_as_percent_of_their_mean_size": 83.3}, "rev-vdW-DF2 against RPA+rSE": {"on_each_member's_sign": {"agree": 3, "disagree": 0}, "on_each_pair's_order": {"agree": 2, "disagree": 0, "too_close_to_tell": 1}, "mean_difference": -0.0333, "mean_absolute_difference_as_percent_of_the_mean_size": 13.2, "mean_absolute_difference_in_changes_between_members_as_percent_of_their_mean_size": 33.3}, "RPBE-D3 against RPA+rSE": {"on_each_member's_sign": {"agree": 3, "disagree": 0}, "on_each_pair's_order": {"agree": 2, "disagree": 0, "too_close_to_tell": 1}, "mean_difference": -0.08, "mean_absolute_difference_as_percent_of_the_mean_size": 26.4, "mean_absolute_difference_in_changes_between_members_as_percent_of_their_mean_size": 61.1}, "HSE06-D3 against RPA+rSE": {"on_each_member's_sign": {"agree": 3, "disagree": 0}, "on_each_pair's_order": {"agree": 2, "disagree": 0, "too_close_to_tell": 1}, "mean_difference": -0.17, "mean_absolute_difference_as_percent_of_the_mean_size": 56.0, "mean_absolute_difference_in_changes_between_members_as_percent_of_their_mean_size": 97.2}, "ωB97M-V against RPA+rSE": {"on_each_member's_sign": {"agree": 3, "disagree": 0}, "on_each_pair's_order": {"agree": 2, "disagree": 0, "too_close_to_tell": 1}, "mean_difference": -0.06, "mean_absolute_difference_as_percent_of_the_mean_size": 19.8, "mean_absolute_difference_in_changes_between_members_as_percent_of_their_mean_size": 13.9}}}]}